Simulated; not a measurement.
{"material": "amorphous Al₆₁Si₃₉ oxide", "family": "silicate, aluminate and oxynitride glasses", "design": {"Al": 61, "Mg": 0, "Sr": 0, "La": 0, "Y": 0, "Sc": 0, "Ta": 0, "Ti": 0, "nitrogen": 0}, "nominal_atomic_percent": {"Al": 22.64, "Si": 14.47, "O": 62.89}, "method": "One small cell of this glass, which a learned potential quenched from the melt. r²SCAN in the DFT code relaxed the atoms without spin, in a cell whose volume the potential had set, and HSE06 was run on the result. A gap lies between a cell's highest filled and lowest empty levels at Γ, so tail and defect states count. The formation energy is from the elements' crystals and O₂ and N₂ molecules, with no correction. The quench is many orders of magnitude faster than any real melt's, and the glass has no hydrogen or pores, so a deposited film may be denser or lighter. This composition may crystallise or unmix when it is really melted.", "check_against_measurements": "None of these values has been checked against measurements.", "atoms_in_the_cell": {"Al": 18, "O": 51, "Si": 12}, "shows_crystalline_order": false, "formation_energy_ev_per_atom": -3.011, "r2scan_gap_ev": 4.721, "hse06_gap_ev": 5.841, "relaxation": {"converged": true, "steps": 6, "energy_change_ev": -0.077, "largest_force_left_ev_per_angstrom": 0.023}, "structure_from_the_learned_potential": {"cubic_cell_side_angstrom": 10.151, "positions_angstrom": {"Al": [[1.118, 4.68, 8.763], [6.174, 1.929, 5.154], [4.082, 7.463, 5.734], [9.344, 0.21, 5.032], [7.106, 4.446, 4.756], [8.279, 2.106, 2.778], [1.057, 0.361, 9.601], [0.675, 7.372, 8.8], [9.495, 8.884, 1.078], [0.901, 0.232, 2.869], [3.868, 8.175, 2.647], [1.678, 8.246, 5.069], [2.782, 9.698, 7.773], [7.722, 7.078, 9.678], [3.738, 0.584, 0.903], [7.212, 8.525, 6.803], [4.093, 3.389, 9.788], [6.263, 9.199, 4.414]], "O": [[9.311, 0.788, 3.353], [0.537, 6.979, 4.675], [2.948, 3.436, 6.055], [2.036, 6.29, 9.384], [0.847, 9.72, 4.65], [9.3, 3.29, 2.115], [3.202, 9.687, 2.136], [8.132, 2.95, 7.991], [5.364, 9.928, 0.34], [4.195, 5.021, 0.059], [5.526, 3.648, 5.33], [6.55, 5.464, 3.461], [8.253, 7.372, 3.388], [7.218, 0.876, 9.2], [5.729, 8.15, 5.836], [5.484, 2.803, 8.967], [5.747, 8.044, 3.044], [7.805, 5.792, 8.533], [2.63, 3.481, 8.679], [0.638, 3.325, 7.392], [7.523, 2.767, 4.255], [0.461, 0.105, 1.054], [6.73, 8.352, 8.64], [2.677, 8.263, 6.586], [1.258, 9.011, 8.607], [10.079, 1.401, 8.897], [3.607, 3.755, 3.584], [4.378, 7.577, 9.557], [1.915, 1.675, 2.994], [3.29, 6.918, 1.634], [0.069, 4.49, 10.101], [9.448, 7.685, 9.901], [7.799, 9.491, 5.35], [6.347, 1.478, 6.806], [8.639, 7.584, 6.912], [0.249, 8.34, 2.469], [5.601, 0.604, 4.223], [10.04, 5.752, 2.345], [9.458, 1.347, 6.296], [3.751, 2.397, 1.201], [4.523, 9.597, 7.944], [7.025, 6.713, 1.075], [1.745, 4.01, 1.804], [3.253, 7.997, 4.252], [8.206, 5.109, 5.94], [4.046, 5.748, 5.547], [7.016, 1.592, 1.66], [7.84, 9.338, 0.998], [2.31, 1.121, 7.116], [0.184, 5.943, 7.758], [2.79, 0.555, 9.604]], "Si": [[0.164, 4.357, 1.538], [8.706, 5.984, 7.209], [6.725, 2.104, 8.225], [6.964, 0.447, 0.568], [9.87, 7.022, 3.303], [9.532, 2.191, 7.632], [2.725, 2.941, 2.482], [2.213, 2.69, 7.249], [3.993, 4.22, 5.099], [5.228, 8.857, 9.138], [6.885, 6.806, 2.661], [3.47, 6.421, 0.136]]}}, "structure_relaxed_by_dft": {"cubic_cell_side_angstrom": 10.151, "positions_angstrom": {"Al": [[1.105, 4.672, 8.766], [6.161, 1.916, 5.151], [4.066, 7.453, 5.722], [9.326, 0.211, 5.042], [7.099, 4.439, 4.772], [8.262, 2.135, 2.779], [1.073, 0.376, 9.62], [0.672, 7.368, 8.815], [9.502, 8.878, 1.08], [0.842, 0.272, 2.878], [3.89, 8.149, 2.629], [1.678, 8.262, 5.044], [2.779, 9.697, 7.775], [7.718, 7.055, 9.699], [3.771, 0.605, 0.894], [7.201, 8.509, 6.798], [4.12, 3.411, 9.776], [6.235, 9.198, 4.426]], "O": [[9.268, 0.791, 3.364], [0.551, 6.981, 4.669], [2.962, 3.413, 6.068], [2.03, 6.282, 9.398], [0.837, 9.74, 4.646], [9.334, 3.273, 2.124], [3.312, 9.667, 2.1], [8.142, 2.96, 7.978], [5.393, 9.964, 0.298], [4.246, 5.055, 0.011], [5.512, 3.636, 5.346], [6.543, 5.451, 3.475], [8.264, 7.353, 3.402], [7.284, 0.892, 9.186], [5.716, 8.129, 5.838], [5.492, 2.785, 8.958], [5.761, 8.035, 3.062], [7.781, 5.791, 8.531], [2.626, 3.475, 8.69], [0.639, 3.328, 7.382], [7.516, 2.759, 4.273], [0.458, 0.108, 1.063], [6.714, 8.338, 8.636], [2.664, 8.263, 6.575], [1.258, 9.012, 8.622], [10.099, 1.43, 8.928], [3.593, 3.741, 3.593], [4.332, 7.627, 9.571], [1.914, 1.67, 2.958], [3.286, 6.877, 1.646], [0.052, 4.481, 10.094], [9.441, 7.67, 9.913], [7.774, 9.488, 5.352], [6.36, 1.468, 6.802], [8.645, 7.592, 6.914], [0.248, 8.345, 2.478], [5.572, 0.598, 4.225], [10.029, 5.75, 2.329], [9.447, 1.303, 6.343], [3.76, 2.418, 1.187], [4.528, 9.601, 7.914], [7.002, 6.704, 1.088], [1.762, 4.026, 1.777], [3.256, 8.002, 4.237], [8.195, 5.125, 5.948], [4.016, 5.741, 5.544], [7.015, 1.603, 1.652], [7.852, 9.346, 0.994], [2.285, 1.113, 7.12], [0.171, 5.945, 7.766], [2.807, 0.556, 9.606]], "Si": [[0.174, 4.354, 1.535], [8.689, 5.993, 7.214], [6.747, 2.106, 8.218], [6.988, 0.463, 0.558], [9.879, 7.021, 3.295], [9.537, 2.192, 7.652], [2.725, 2.946, 2.47], [2.211, 2.682, 7.263], [3.984, 4.208, 5.103], [5.224, 8.875, 9.122], [6.895, 6.798, 2.683], [3.468, 6.424, 0.135]]}}, "run_times": ["a learned potential's quench at 7 K/ps in LAMMPS, 4 melts to a run, 4 runs (399 to 404 atoms): 2,974 to 3,330 s each on 4 vCPUs (Intel Xeon).", "a learned potential's quench of 6 small cells in LAMMPS (81 atoms): 166 s on 4 vCPUs (Intel Xeon).", "r²SCAN relaxation, 6 runs (78 to 81 atoms): 19 to 25 s each on 16 vCPUs (AMD EPYC).", "r²SCAN single point, 6 runs (78 to 81 atoms): 7 to 9 s each on 16 vCPUs (AMD EPYC).", "HSE06 single point, 6 runs (78 to 81 atoms): 13 to 23 s each on 16 vCPUs (AMD EPYC, Intel Xeon)."]}